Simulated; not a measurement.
{"formula": "TlInI2", "space_group": "Amm2", "property": "Bader charges", "method": {"name": "r²SCAN+rVV10, with Bader's analysis of the density", "program": "our DFT code", "known_error": "In our tests on over 100 crystals, our DFT code's and VASP's mean charges of an element differed by 0.01 e in the median, and by about 0.3 e at most, in perchlorates, where our DFT code's match a calculation with all the electrons."}, "notes": ["A Bader charge is not an oxidation state: in a salt it's usually smaller, and in an alloy it also counts how the atoms share the space.", "Our own script averages the atoms' charges, and gives any maximum of the density on a bond between two like atoms of a non-metal or metalloid to those atoms.", "The values leave out spin–orbit coupling.", "The remaining notes are on the crystal's structure and ground state.", "Without spin–orbit coupling, the gap in r²SCAN+rVV10 of a halide of Tl or Pb is typically about 10% too narrow.", "With spin–orbit coupling a gap in r²SCAN+rVV10 is usually too narrow, so it needn't be nearer the real one than the gap without."], "structure": {"cell": {"a": 4.897, "b": 4.741, "c": 12.842}, "sites": [["Tl", "2a", 0, 0, 0], ["In", "2b", 0.5, 0, 0.2032], ["I", "2a", 0, 0, 0.7331], ["I", "2b", 0.5, 0, 0.445]], "relaxed_in": "r²SCAN+rVV10", "starting_structure": "a guess, made by putting other elements into another crystal's structure, and relaxing or resizing it with learned potentials"}, "values": {"mean_charges_e": {"Tl": 0.57, "In": 0.61, "I": -0.59}, "mean_basin_volumes_Å3": {"Tl": 30.2, "In": 28.8, "I": 45.0}}, "ground_state": {"method": "r²SCAN+rVV10", "program": "our DFT code", "energy_above_hull_meV_per_atom": 0, "magnetic_order": "none"}, "notes_on_the_results": {"notes": ["The remaining notes are on the crystal's structure and ground state.", "An estimate puts this formula's other structure higher. It rests on a stored DFT result in VASP's r²SCAN+rVV10, shifted by a fit to the scale of our DFT code's r²SCAN+rVV10. Only the shift depends on a structure that a learned potential relaxed."]}, "run_times": {"this_property": ["Our DFT code, r²SCAN+rVV10 single point with Bader charges (4 atoms, 270 k-points): 31 s on 4 vCPUs (Intel Xeon)."]}}